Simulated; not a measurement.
{"series": "Te at the grain boundaries of Ni (fcc)", "what_changes": "the boundary", "about": "These values are gathered from the members' own records, and the series may have further members that aren't given here. A pair of members is compared in the methods that have both. The methods disagree on it if two put it in opposite orders, each by more than any stated margin, and it's otherwise too close to tell if one is within that margin. Signs are counted likewise. A percentage is null where the mean size is within the margin. Agreement between methods doesn't show that they're right.", "quantities": [{"quantity": "segregation energy, in eV: the guest's lowest form at the boundary less its lowest in the bulk, so negative where it's bound", "methods_and_checks": ["In our tests on 14 cases in metals, twice the area moved the lowest segregation energy by 0.04 eV on average (6% of the mean size, and at most 0.20 eV), and the change in the work of separation by 0.05 eV on average (5% of the mean size, and at most 0.39 eV). Harder searches on other potentials found a form over 0.05 eV lower, in the bulk or at the boundary, in none of 40 random cases, and on the faces in 1 of 40. This sort missed its lab check, of segregation energies in metals. Differences between guests' enthalpies in one metal were off by 0.43 eV, or 139% of their measured size. The median of three of our higher-energy boundaries stood for a polycrystal. Ours is the lowest site's energy at 0 K, while a measurement is made hot, and averages over many sites."], "members": [{"member": "Σ9 (221)[1-10] symmetric tilt boundary"}, {"member": "Σ5 (310)[001] symmetric tilt boundary"}, {"member": "Σ5 (210)[001] symmetric tilt boundary"}]}, {"quantity": "change in the ideal work of separation, in eV for each guest, when the boundary is parted into two free faces, with the guest in its lowest form on or just under either face", "methods_and_checks": ["In our tests on 14 cases in metals, twice the area moved the lowest segregation energy by 0.04 eV on average (6% of the mean size, and at most 0.20 eV), and the change in the work of separation by 0.05 eV on average (5% of the mean size, and at most 0.39 eV). Harder searches on other potentials found a form over 0.05 eV lower, in the bulk or at the boundary, in none of 40 random cases, and on the faces in 1 of 40. This sort passed its lab check, of the sign of a guest's effect on cohesion in metals. Most of those measurements are loose, and the size of the change is unchecked."], "members": [{"member": "Σ9 (221)[1-10] symmetric tilt boundary"}, {"member": "Σ5 (310)[001] symmetric tilt boundary"}, {"member": "Σ5 (210)[001] symmetric tilt boundary"}]}]}